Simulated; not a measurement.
{"formula": "Sc3NiAl2C", "space_group": "Fd-3m", "property": "a calculation that gave no result", "of": {"calculation": "magnetocrystalline anisotropy", "settings": {"functional": "r2SCAN", "self-consistent": false}}, "method": {"name": "magnetocrystalline anisotropy, for the crystal as relaxed in r²SCAN", "program": "dft"}, "caution": "The crystal's structure or ground state is in some doubt; see the notes after the results.", "structure": {"origin_choice": 2, "cell": {"a": 12.086}, "sites": [["Sc", "48f", 0.4269, 0.125, 0.125], ["Ni", "16c", 0, 0, 0], ["Al", "32e", 0.2028, 0.2028, 0.2028], ["C", "16d", 0.5, 0.5, 0.5]], "relaxed_in": "r²SCAN", "starting_structure": "a guess, made by putting other elements into another crystal's structure, and relaxing or resizing it with learned potentials"}, "ground_state": {"method": "r²SCAN", "program": "dft", "energy_above_hull_meV_per_atom": 0, "magnetic_order": "ferromagnetic", "kind_of_order_is_decided_in_this_method": false}, "notes_on_the_results": {"notes": ["No orbital moments are given, since the spins' response to spin–orbit coupling could not be solved. By its cubic symmetry the crystal has no anisotropy of second order.", "The remaining notes are on the crystal's structure and ground state.", "The magnetic order is undecided, since the lowest states are too close to rank with confidence. DFT often gives a metal weak moments that the real one lacks, so this one's may not be real."]}, "run_times": {"this_calculation": ["r²SCAN single point with force-theorem magnetic anisotropy, stopped by an error (28 atoms, 5×5×5 k-mesh, spin-polarised): 41 s on 16 vCPUs (AMD EPYC)."]}}